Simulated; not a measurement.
{"series": "Ordered monolayers: R = octyl; bare RuO₂(110); 2.55 molecules per nm²", "what_changes": "the head", "about": "These values are gathered from the members' own records, and the series may have further members that aren't given here. A pair of members is compared in the methods that have both. The methods disagree on it if two put it in opposite orders, each by more than any stated margin, and it's otherwise too close to tell if one is within that margin. Signs are counted likewise. A percentage is null where the mean size is within the margin. Agreement between methods doesn't show that they're right.", "quantities": [{"quantity": "the energy of the equation, per molecule, in eV", "methods_and_checks": ["Plane-wave PAW DFT in VASP 6.6.1, at 0 K with no vibrations. rev-vdW-DF2 relaxed the structures, and r²SCAN+rVV10, optB88-vdW and BEEF-vdW are single points on those. These calculations missed our marks against measured monolayers, as their changes of work function are off by 69 to 87%, mostly too negative, and their energies are unchecked. A second, harder search of 55 random layers found a packing over 0.1 eV lower for 3 of them, by up to 0.3 eV (16%). It moved their changes of work function, which depend strongly on the packing, by about 0.14 eV (12%) on average, and by up to 1.6 eV."], "members": [{"member": "R–COOH → RCOO* + H*", "note": "A run with spin in rev-vdW-DF2, on the relaxations' k-points, kept 1.2 μB a cell, which the values leave out.", "rev-vdW-DF2": -3.29, "r²SCAN+rVV10": -3.52, "optB88-vdW": -3.64, "BEEF-vdW": -2.77}, {"member": "R–NH₂ → RNH₂*", "note": "A run with spin in rev-vdW-DF2, on the relaxations' k-points, kept 1.3 μB a cell, which the values leave out.", "rev-vdW-DF2": -2.74, "r²SCAN+rVV10": -2.86, "optB88-vdW": -3.06, "BEEF-vdW": -2.12}, {"member": "R–OH → RO* + H*", "note": "A run with spin in rev-vdW-DF2, on the relaxations' k-points, kept 1.2 μB a cell, which the values leave out.", "rev-vdW-DF2": -2.44, "r²SCAN+rVV10": -2.64, "optB88-vdW": -2.76, "BEEF-vdW": -1.88}, {"member": "R–PO(OH)₂ → RPO₃H* + H*", "note": "A run with spin in rev-vdW-DF2, on the relaxations' k-points, kept 1.2 μB a cell, which the values leave out.", "rev-vdW-DF2": -4.11, "r²SCAN+rVV10": -4.41, "optB88-vdW": -4.5, "BEEF-vdW": -3.4}, {"member": "R–SH → RS* + H*", "note": "A run with spin in rev-vdW-DF2, on the relaxations' k-points, kept 1.2 μB a cell, which the values leave out.", "rev-vdW-DF2": -2.91, "r²SCAN+rVV10": -3.12, "optB88-vdW": -3.21, "BEEF-vdW": -2.2}, {"member": "R–SO₃H → RSO₃* + H*", "note": "A run with spin in rev-vdW-DF2, on the relaxations' k-points, kept 1.2 μB a cell, which the values leave out.", "rev-vdW-DF2": -3.62, "r²SCAN+rVV10": -3.96, "optB88-vdW": -4.02, "BEEF-vdW": -3.01}], "agreement": {"margin": 0.1, "all methods": {"on_each_member's_sign": {"agree": 6, "disagree": 0}, "on_each_pair's_order": {"agree": 14, "disagree": 0, "too_close_to_tell": 1}}, "r²SCAN+rVV10 against rev-vdW-DF2": {"on_each_member's_sign": {"agree": 6, "disagree": 0}, "on_each_pair's_order": {"agree": 15, "disagree": 0}, "mean_difference": -0.233, "mean_absolute_difference_as_percent_of_the_mean_size": 7.3, "mean_absolute_difference_in_changes_between_members_as_percent_of_their_mean_size": 12.5}, "optB88-vdW against rev-vdW-DF2": {"on_each_member's_sign": {"agree": 6, "disagree": 0}, "on_each_pair's_order": {"agree": 15, "disagree": 0}, "mean_difference": -0.347, "mean_absolute_difference_as_percent_of_the_mean_size": 10.9, "mean_absolute_difference_in_changes_between_members_as_percent_of_their_mean_size": 6.5}, "BEEF-vdW against rev-vdW-DF2": {"on_each_member's_sign": {"agree": 6, "disagree": 0}, "on_each_pair's_order": {"agree": 14, "disagree": 0, "too_close_to_tell": 1}, "mean_difference": 0.622, "mean_absolute_difference_as_percent_of_the_mean_size": 19.5, "mean_absolute_difference_in_changes_between_members_as_percent_of_their_mean_size": 12.4}}}, {"quantity": "the change of work function, in eV", "methods_and_checks": ["Plane-wave PAW DFT in VASP 6.6.1, at 0 K with no vibrations. rev-vdW-DF2 relaxed the structures, and r²SCAN+rVV10, optB88-vdW and BEEF-vdW are single points on those. These calculations missed our marks against measured monolayers, as their changes of work function are off by 69 to 87%, mostly too negative, and their energies are unchecked. A second, harder search of 55 random layers found a packing over 0.1 eV lower for 3 of them, by up to 0.3 eV (16%). It moved their changes of work function, which depend strongly on the packing, by about 0.14 eV (12%) on average, and by up to 1.6 eV."], "members": [{"member": "R–COOH → RCOO* + H*", "note": "A run with spin in rev-vdW-DF2, on the relaxations' k-points, kept 1.2 μB a cell, which the values leave out.", "rev-vdW-DF2": -0.94, "r²SCAN+rVV10": -0.86, "optB88-vdW": -0.91, "BEEF-vdW": -0.82}, {"member": "R–NH₂ → RNH₂*", "note": "A run with spin in rev-vdW-DF2, on the relaxations' k-points, kept 1.3 μB a cell, which the values leave out.", "rev-vdW-DF2": -1.79, "r²SCAN+rVV10": -1.75, "optB88-vdW": -1.77, "BEEF-vdW": -1.74}, {"member": "R–OH → RO* + H*", "note": "A run with spin in rev-vdW-DF2, on the relaxations' k-points, kept 1.2 μB a cell, which the values leave out.", "rev-vdW-DF2": -0.93, "r²SCAN+rVV10": -0.85, "optB88-vdW": -0.91, "BEEF-vdW": -0.83}, {"member": "R–PO(OH)₂ → RPO₃H* + H*", "note": "A run with spin in rev-vdW-DF2, on the relaxations' k-points, kept 1.2 μB a cell, which the values leave out.", "rev-vdW-DF2": -0.73, "r²SCAN+rVV10": -0.62, "optB88-vdW": -0.7, "BEEF-vdW": -0.62}, {"member": "R–SH → RS* + H*", "note": "A run with spin in rev-vdW-DF2, on the relaxations' k-points, kept 1.2 μB a cell, which the values leave out.", "rev-vdW-DF2": -0.85, "r²SCAN+rVV10": -0.77, "optB88-vdW": -0.82, "BEEF-vdW": -0.75}, {"member": "R–SO₃H → RSO₃* + H*", "note": "A run with spin in rev-vdW-DF2, on the relaxations' k-points, kept 1.2 μB a cell, which the values leave out.", "rev-vdW-DF2": -1.11, "r²SCAN+rVV10": -0.99, "optB88-vdW": -1.09, "BEEF-vdW": -0.98}], "agreement": {"margin": 0.3, "all methods": {"on_each_member's_sign": {"agree": 6, "disagree": 0}, "on_each_pair's_order": {"agree": 6, "disagree": 0, "too_close_to_tell": 9}}, "r²SCAN+rVV10 against rev-vdW-DF2": {"on_each_member's_sign": {"agree": 6, "disagree": 0}, "on_each_pair's_order": {"agree": 6, "disagree": 0, "too_close_to_tell": 9}, "mean_difference": 0.085, "mean_absolute_difference_as_percent_of_the_mean_size": 8.0, "mean_absolute_difference_in_changes_between_members_as_percent_of_their_mean_size": 8.0}, "optB88-vdW against rev-vdW-DF2": {"on_each_member's_sign": {"agree": 6, "disagree": 0}, "on_each_pair's_order": {"agree": 6, "disagree": 0, "too_close_to_tell": 9}, "mean_difference": 0.025, "mean_absolute_difference_as_percent_of_the_mean_size": 2.4, "mean_absolute_difference_in_changes_between_members_as_percent_of_their_mean_size": 1.5}, "BEEF-vdW against rev-vdW-DF2": {"on_each_member's_sign": {"agree": 6, "disagree": 0}, "on_each_pair's_order": {"agree": 6, "disagree": 0, "too_close_to_tell": 9}, "mean_difference": 0.102, "mean_absolute_difference_as_percent_of_the_mean_size": 9.6, "mean_absolute_difference_in_changes_between_members_as_percent_of_their_mean_size": 7.7}}}]}